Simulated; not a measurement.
{"material": "P4/nmm ThOTe(001) on P-42₁m BaTe₃(001)", "family": "junctions of semiconductors and insulators", "design": {"substrate": "BaTe3", "film": "ThOTe", "fit": 1}, "method": "One abrupt interface between two stoichiometric slabs in vacuum, at 0 K, with the film strained to the substrate. Indices are on the axes of each space group's standard setting. Each crystal was relaxed beforehand in r²SCAN+rVV10 in VASP. The learned potential PET-MAD ranked its faces and endings, and with D3 chose the arrangement, and but for magnetic metals and some other magnets set the film's thinning and inner displacements and each slab's far face, which DFT holds as they are. r²SCAN+rVV10 in our DFT code (PAW, 480 eV, dipole correction) relaxed up to 6 Å on each side of the interface, and the same atoms of each slab alone, for up to three pairs of endings. The values are those of the pair with the highest work of separation less the cost of its two cuts, which is the potential's less what the bare slabs gain in DFT. Band edges are those of the unstrained bulk crystals in HSE06, plus any spin–orbit shift from r²SCAN in VASP, lined up by the atoms' potentials in each slab's middle, and followed to the interface along any field there.", "check_against_measurements": {"summary": "The valence offsets were compared with published measurements on 103 pairs, whatever face was measured, and the conduction offsets on 40, many of them derived from measured gaps. They were 0.91 and 0.93 eV off (root mean square). Half of the valence offsets were within 0.38 eV, but 19 missed by over 1 eV, and the worst by 3.9 eV. Sorted afterwards, those with a face that is said to be made neutral by a partly filled plane, or with a warning of a field, did no better than predicting no change, and those with a gap of over 6 eV were about 1.2 eV off. The work and the dipole are unchecked. About a fifth of the library was added after this comparison: most of its magnets, ordered alloys and semimetals, every crystal of over 24 atoms, and those with Pr, Nd or a noble gas.", "properties": {"valence offset": {"bar": "missed, with a mean error in a change of 0.92 eV, against a bar of 0.35 and 1.76 for predicting no change", "least_change_taken_as_resolved": "0.95 eV"}, "conduction offset": {"bar": "missed, with a mean error in a change of 0.70 eV, against a bar of 0.35 and 1.42 for predicting no change", "least_change_taken_as_resolved": "0.95 eV"}}}, "warnings": ["Nothing tests how far the two crystals would react in time, or whether this interface could be grown. Other faces, endings or oxygen contents can give very different values."], "caution": "Some of these results are doubtful; see the notes after them.", "substrate": {"formula": "BaTe3", "space_group": "P-42_1m", "lattice_lengths_A": [7.971, 7.971, 4.426], "face": "(001)", "cells_in_the_ending": 1, "outer_planes_before_relaxing": "Te₂, Te at 1.7 Å, Ba₂ at 2.2 Å, Te at 2.7 Å (the cut goes through a plane of Te₄, and leaves it partly filled, with Te₂)", "on_the_relaxed_bare_face": "each element's outermost atom lies at a depth of 0.0 Å for Te and 2.0 Å for Ba", "hse06_gap_eV": 1.38, "r2scan_rvv10_gap_without_spin_orbit_coupling_eV": 1.07, "spin_orbit_coupling_included": true, "bare_ionisation_energy_eV": 6.11, "bare_electron_affinity_eV": 4.73}, "film": {"formula": "ThOTe", "space_group": "P4/nmm", "lattice_lengths_A": [4.131, 4.131, 7.666], "face": "(001)", "cells_in_the_ending": 1, "outer_planes_before_relaxing": "Te, Th at 1.5 Å, O₂ at 2.8 Å", "on_the_relaxed_bare_face": "each element's outermost atom lies at a depth of 0.0 Å for Te, 1.7 Å for Th and 3.0 Å for O", "note": "The lattice lengths are the unstrained crystal's, and the bare levels the strained film's.", "hse06_gap_eV": 0.54, "r2scan_rvv10_gap_without_spin_orbit_coupling_eV": 0.61, "spin_orbit_coupling_included": true, "bare_ionisation_energy_eV": 5.3, "bare_electron_affinity_eV": 4.76}, "fit": "4 cells of ThOTe(001) on 1 of BaTe₃(001), with [010] along [100], in 63.5 Å² and 112 atoms; the film is strained by −3.5% and −3.5% in the plane and +7.5% along its normal", "values": {"valence_offset_eV": 0.97, "conduction_offset_eV": 0.13, "work_of_separation_J_per_m2": 0.22, "shortest_distance_across_A": 3.78, "interface_dipole_eV": 0.16, "alignment": "between types I and II, as the two conduction edges are nearly level"}, "standard_errors": {}, "definitions": {"valence_offset_eV": "The film's valence edge less the substrate's.", "conduction_offset_eV": "The film's conduction edge less the substrate's.", "work_of_separation_J_per_m2": "The energy to part the interface into two relaxed slabs, with the film still strained.", "shortest_distance_across_A": "The shortest distance between an atom of the substrate and one of the film.", "interface_dipole_eV": "How far joining raises the film's levels against the substrate's, from where a common vacuum level puts them."}, "search": ["the learned potential PET-MAD, with D3's dispersion, relaxed 32 placings, and has a work of separation of 0.19 J/m² for this one", "BaTe₃ ends, before relaxing and in one cell of its face, in Te₂, Te at 1.7 Å, Ba₂ at 2.2 Å, Te at 2.7 Å (the cut goes through a plane of Te₄, and leaves it partly filled, with Te₂)", "ThOTe ends, before relaxing and in one cell of its face, in Te, Th at 1.5 Å, O₂ at 2.8 Å"], "other_endings": [], "bonding": "shortest distance across 3.78 Å (Te–Te, the film's atom first); contacts within 1.17 times their covalent radii and 0.7 Å of both atoms' shortest: none", "structure": {"cell_A": [[7.971, 0.0, 0.0], [0.0, 7.971, 0.0], [0.0, 0.0, 60.48]], "symbols": "Te Te Te Ba Ba Te Te Te Te Te Te Ba Ba Te Te Te Te Te Te Ba Ba Te Te Te Te Te Te Ba Ba Te Te Te Te Te Te Ba Ba Te Te Te Te Th O O Th Te Te Th O O Th Te Te Th O O Th Te Te Th O O Th Te Te Th O O Th Te Te Th O O Th Te Te Th O O Th Te Te Th O O Th Te Te Th O O Th Te Te Th O O Th Te Te Th O O Th Te Te Th O O Th Te", "substrate_atoms": 40, "positions_from_the_learned_potential_A": [[1.58, 5.58, 6.69], [6.37, 2.4, 6.69], [7.96, 3.99, 8.34], [7.97, 0.02, 8.78], [3.98, 4.0, 8.78], [3.99, 0.01, 9.55], [2.31, 1.67, 11.04], [5.65, 6.31, 11.04], [1.64, 5.63, 11.08], [6.32, 2.35, 11.09], [0.0, 3.99, 12.71], [0.0, 0.0, 13.25], [3.99, 3.99, 13.25], [3.99, 0.0, 13.78], [2.38, 1.6, 15.44], [5.59, 6.37, 15.44], [1.6, 5.59, 15.48], [6.37, 2.38, 15.48], [0.0, 3.99, 17.14], [0.0, 0.0, 17.67], [3.99, 3.99, 17.67], [3.99, 0.0, 18.21], [2.38, 1.6, 19.87], [5.59, 6.37, 19.87], [1.6, 5.59, 19.9], [6.37, 2.38, 19.9], [0.0, 3.99, 21.56], [0.0, 0.0, 22.1], [3.99, 3.99, 22.1], [3.99, 0.0, 22.64], [2.35, 1.64, 24.28], [5.62, 6.34, 24.27], [1.67, 5.65, 24.32], [6.31, 2.32, 24.34], [0.02, 3.97, 25.84], [0.02, 7.96, 26.54], [4.0, 3.99, 26.54], [3.98, 0.0, 27.06], [2.31, 1.69, 28.58], [5.68, 6.3, 28.57], [2.03, 5.99, 53.79], [4.01, 0.02, 52.17], [2.03, 0.02, 50.85], [4.02, 5.99, 50.85], [2.02, 5.99, 49.53], [4.02, 0.02, 47.93], [2.03, 5.99, 45.53], [4.02, 0.01, 43.94], [2.03, 0.02, 42.61], [4.02, 5.99, 42.61], [2.03, 5.99, 41.28], [4.02, 0.02, 39.69], [2.03, 5.99, 37.29], [4.02, 0.01, 35.68], [2.02, 0.01, 34.38], [4.02, 5.99, 34.38], [2.02, 5.99, 33.05], [4.02, 0.01, 31.5], [6.01, 5.99, 53.79], [0.03, 0.02, 52.17], [6.01, 0.02, 50.85], [0.03, 5.99, 50.85], [6.01, 5.99, 49.53], [0.03, 0.02, 47.93], [6.01, 5.99, 45.53], [0.03, 0.01, 43.94], [6.01, 0.02, 42.61], [0.03, 5.99, 42.61], [6.01, 5.99, 41.28], [0.03, 0.02, 39.69], [6.01, 5.99, 37.29], [0.03, 0.02, 35.68], [6.02, 0.01, 34.38], [0.03, 5.98, 34.36], [6.01, 5.99, 33.03], [0.03, 0.01, 31.44], [2.03, 2.01, 53.79], [4.01, 4.0, 52.17], [2.03, 4.0, 50.85], [4.02, 2.01, 50.85], [2.02, 2.01, 49.53], [4.02, 4.0, 47.93], [2.03, 2.01, 45.53], [4.02, 4.0, 43.94], [2.03, 4.0, 42.61], [4.02, 2.01, 42.61], [2.03, 2.01, 41.28], [4.02, 4.0, 39.69], [2.03, 2.01, 37.29], [4.02, 4.0, 35.68], [2.02, 4.0, 34.36], [4.02, 2.01, 34.38], [2.02, 2.01, 33.03], [4.02, 4.0, 31.44], [6.01, 2.01, 53.79], [0.03, 4.0, 52.17], [6.01, 4.0, 50.85], [0.03, 2.01, 50.85], [6.01, 2.01, 49.53], [0.03, 4.0, 47.93], [6.01, 2.01, 45.53], [0.03, 4.0, 43.94], [6.01, 4.0, 42.61], [0.03, 2.01, 42.61], [6.01, 2.01, 41.28], [0.03, 4.0, 39.69], [6.01, 2.01, 37.29], [0.03, 4.0, 35.69], [6.02, 4.0, 34.36], [0.03, 2.02, 34.36], [6.01, 2.01, 33.05], [0.03, 4.0, 31.35]], "relaxed_positions_A": [[1.58, 5.58, 6.69], [6.37, 2.4, 6.69], [7.96, 3.99, 8.34], [7.97, 0.02, 8.78], [3.98, 4.0, 8.78], [3.99, 0.01, 9.55], [2.31, 1.67, 11.04], [5.65, 6.31, 11.04], [1.64, 5.63, 11.08], [6.32, 2.35, 11.09], [0.0, 3.99, 12.71], [0.0, 0.0, 13.25], [3.99, 3.99, 13.25], [3.99, 0.0, 13.78], [2.38, 1.6, 15.44], [5.59, 6.37, 15.44], [1.6, 5.59, 15.48], [6.37, 2.38, 15.48], [0.0, 3.99, 17.14], [0.0, 0.0, 17.67], [3.99, 3.99, 17.67], [3.99, 0.0, 18.21], [2.38, 1.6, 19.87], [5.59, 6.37, 19.87], [1.6, 5.59, 19.9], [6.37, 2.38, 19.9], [0.0, 3.99, 21.56], [0.0, 0.0, 22.1], [3.99, 3.99, 22.1], [3.99, 0.0, 22.64], [2.37, 1.62, 24.25], [5.61, 6.36, 24.25], [1.65, 5.63, 24.37], [6.33, 2.34, 24.36], [0.0, 3.98, 25.88], [0.01, 7.98, 26.59], [4.0, 3.99, 26.59], [3.99, 0.01, 27.07], [2.32, 1.69, 28.57], [5.68, 6.3, 28.56], [2.02, 5.99, 53.87], [4.01, 0.01, 52.26], [2.02, 0.01, 50.93], [4.01, 5.99, 50.93], [2.02, 5.99, 49.61], [4.01, 0.01, 48.01], [2.02, 5.99, 45.61], [4.01, 0.01, 44.02], [2.02, 0.01, 42.69], [4.01, 5.99, 42.69], [2.02, 5.99, 41.36], [4.01, 0.01, 39.77], [2.02, 5.99, 37.37], [4.01, 0.01, 35.75], [2.01, 0.01, 34.43], [4.01, 5.98, 34.43], [2.02, 5.99, 33.1], [4.01, 0.01, 31.51], [6.0, 5.99, 53.87], [0.02, 0.01, 52.26], [6.01, 0.01, 50.93], [0.03, 5.99, 50.93], [6.0, 5.99, 49.61], [0.03, 0.01, 48.01], [6.01, 5.99, 45.61], [0.03, 0.01, 44.02], [6.01, 0.01, 42.69], [0.03, 5.99, 42.69], [6.0, 5.99, 41.36], [0.03, 0.01, 39.77], [6.01, 5.99, 37.37], [0.03, 0.01, 35.76], [6.01, 0.01, 34.43], [0.03, 5.98, 34.42], [6.01, 5.98, 33.1], [0.03, 0.01, 31.45], [2.02, 2.0, 53.87], [4.01, 4.0, 52.26], [2.02, 4.0, 50.93], [4.01, 2.0, 50.93], [2.02, 2.0, 49.61], [4.01, 4.0, 48.01], [2.02, 2.0, 45.61], [4.01, 4.0, 44.02], [2.02, 4.0, 42.69], [4.01, 2.0, 42.69], [2.02, 2.0, 41.36], [4.01, 4.0, 39.77], [2.02, 2.0, 37.37], [4.01, 4.0, 35.76], [2.01, 4.0, 34.42], [4.01, 2.01, 34.43], [2.02, 2.01, 33.09], [4.01, 4.0, 31.45], [6.0, 2.0, 53.87], [0.02, 4.0, 52.26], [6.01, 4.0, 50.93], [0.03, 2.0, 50.93], [6.0, 2.0, 49.61], [0.03, 4.0, 48.01], [6.01, 2.0, 45.61], [0.03, 4.0, 44.02], [6.01, 4.0, 42.69], [0.03, 2.0, 42.69], [6.0, 2.0, 41.36], [0.03, 4.0, 39.77], [6.01, 2.0, 37.37], [0.03, 4.0, 35.77], [6.01, 3.99, 34.42], [0.03, 2.01, 34.42], [6.0, 2.0, 33.1], [0.03, 4.0, 31.38]], "largest_force_eV_per_A": 0.027}, "notes_on_the_results": {"warnings": ["BaTe₃'s bare levels, and so the dipole, are those of its partly filled plane, and may be far from a real surface's. So may the line-up, where the crystals hardly bond.", "In the slab of ThOTe, the elements' potentials have shifted from the bulk's by amounts that differ by 0.37 eV, and their mean places its edges."]}, "run_times": ["structure search with the learned potential PET-MAD and D3 (112 atoms): 128 s on 16 vCPUs (AMD EPYC).", "r²SCAN+rVV10 potentials and edges of a bulk crystal in our DFT code, 2 runs (6 to 8 atoms): 5 to 6 s each on 16 vCPUs (AMD EPYC).", "HSE06 band edges of a bulk crystal in our DFT code, 2 runs (6 to 8 atoms): 14 to 32 s each on 16 vCPUs (AMD EPYC, Intel Xeon).", "r²SCAN+rVV10 relaxation of a slab in our DFT code, 3 runs (40 to 112 atoms): 43 to 396 s each on 16 vCPUs (Intel Xeon).", "r²SCAN+rVV10 single point of a slab in our DFT code, 3 runs (40 to 112 atoms): 75 to 289 s each on 16 vCPUs (Intel Xeon)."]}